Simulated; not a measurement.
{"formula": "CePa4O10", "space_group": "I4/mmm", "property": "altermagnetism and spin splitting", "method": {"name": "r²SCAN", "program": "dft", "known_error": "Its classing of a given order agreed with a second analysis for all 137 antiferromagnets in our tests, so it is as sure as the calculated order and structure."}, "notes": ["These values belong to the calculated collinear order, which may well not be the real one, and another order would have others.", "In the calculated order, spins are opposed in half of the Ce–Ce pairs at 3.85 Å and in all at 5.45 Å. The real crystal's pattern can be another.", "The values leave out spin–orbit coupling.", "The remaining notes are on the crystal's structure and ground state.", "Few compounds of Pa have been made, so a missing competing phase is likelier than usual.", "r²SCAN leaves the 4f electron of trivalent Ce at the Fermi level, which can make an insulator a metal. A partly filled 4f shell has several states in r²SCAN, and a calculation can end in one that is up to 0.1 eV per atom above the lowest.", "r²SCAN can give a metal moments that are too large, or that the real one lacks, and can choose the wrong order."], "caution": "The crystal's structure or ground state is in some doubt; see the notes after the results.", "values": {"is_altermagnet": false, "largest_spin_moment_within_a_sphere_μB": 0.84}, "structure": {"cell": {"a": 3.853, "c": 27.444}, "sites": [["Ce", "2a", 0, 0, 0], ["Pa", "4e", 0, 0, 0.2004], ["Pa", "4e", 0, 0, 0.4004], ["O", "4d", 0, 0.5, 0.25], ["O", "8g", 0, 0.5, 0.0548], ["O", "8g", 0, 0.5, 0.1511]], "relaxed_in": "r²SCAN", "starting_structure": "a guess, made by putting other elements into another crystal's structure, and relaxing or resizing it with learned potentials"}, "ground_state": {"method": "r²SCAN", "program": "dft", "energy_above_hull_meV_per_atom": 18, "magnetic_order": "antiferromagnetic", "kind_of_order_is_decided_in_this_method": false}, "notes_on_the_results": {"notes": ["It isn't an altermagnet, since a translation takes one spin's atoms to the other's, which makes the two spins' bands the same at every k-point. None of the orders that were searched is one.", "The remaining notes are on the crystal's structure and ground state.", "The magnetic order is undecided, since the lowest states are too close to rank with confidence.", "In its magnetic order, a distortion shifts atoms by up to 0.01 Å, which is averaged out in the structure that is given.", "r²SCAN puts the filled 5f levels of protactinium too high and the empty ones too low, which can close a gap. Such salts are usually insulators, so the real crystal may well have a gap.", "Spin–orbit coupling takes the ground state's density of states at the Fermi level from 0.63 to 0.82 per eV per atom. So large a change may come from a sharp peak, and is then unreliable."]}}